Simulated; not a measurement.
{"reaction": "VOCl3 + Zn(C2H5)2 → VO(C2H5)Cl2 + Zn(C2H5)Cl", "what": "Exchange of ligands in the gas: Cl on V changes places with C2H5 on the Zn of Zn(C2H5)2.", "about": "One reaction of two uncharged molecules in the gas. The first is a precursor for atomic layer or chemical vapour deposition, a fragment of one or the product of its earlier exchanges, and the other a co-reactant, etchant, by-product or radical that it may meet. Such reactions run where doses overlap, and are only analogues of those on a surface. The reaction was listed by rule, so the same pair may react faster in another way, and its molecules may never have been made. Each is taken as a monomer, though some, such as BH3 and many of Al's, dimerise. Formulas show which atoms are joined, and no multiple bonds.", "method": {"program": "PySCF 2.15.1, in Gaussian basis sets with density fitting. Elements beyond Kr have scalar-relativistic core potentials, and lighter ones no relativity.", "search": "The learned potential OrbMol-v2 searched each molecule's shapes, conformers and spins. It sought the path from random guesses with the bonds half made, and by drawing the free molecules together, and followed each saddle down on both sides. Isomers of one complex are taken to interconvert freely.", "structures": "The lowest few forms of each molecule and the lowest path's saddles were relaxed in ωB97X-D3(BJ), in def2-TZVP with def2-SVP on C and H. So were that path's intermediates, and the reactants' complex and the deepest one where the potential binds them by over 34 kJ/mol, in one whole spin. That functional also gave the harmonic vibrations (by finite differences), the dipoles, the Mayer bond orders and the Hirshfeld charges, whose free atoms are spherical, spin-restricted Hartree–Fock ones.", "energies": "Single points on those structures in def2-TZVPD, with no counterpoise correction. ωB97M-V is the main method, and each molecule has the spin that is lowest in it. Open shells are unrestricted, and so is a singlet saddle, pair's complex or molecule with a partly filled d shell, where ωB97X-D3(BJ) finds that lower. Those states were tested for stability only in that functional, from which the others start. The d⁰ molecules of Cr, Ru and Os were tested too, unless a doubt says otherwise, but are taken as open shells only where all four functionals prefer that by 8 kJ/mol or more, since exact exchange favours it. Other singlet molecules are restricted and untested. r²SCAN has no exact exchange, and usually puts barriers too low. Spin–orbit coupling is left out, but for the levels of free O, OH and halogen atoms, which are from separate first-order PBE0 runs in our DFT code.", "CCSD(T)": "On restricted Hartree–Fock orbitals with a frozen core, in def2-TZVPP, plus MP2's change on going to def2-QZVPP. It isn't extrapolated to a complete basis. Transition metals' outer s and p shells, and the d shells of Ga to Br and In to I, are correlated in these valence bases with no counterpoise correction, which overbinds their saddles and complexes (by up to 26 kJ/mol, or 39%, in a few tests in MP2).", "thermal_terms": "Ideal gases at 1 bar, of rigid rotors with unscaled harmonic vibrations, each in one conformer. The entropy of modes under about 100 cm⁻¹ is damped by Grimme's formula. All the methods share these terms.", "rates": "Transition-state theory from the free reactants over each saddle, with Eckart's tunnelling. That is in series with their meeting, as hard spheres 5 Å across, and with the products' parting, by detailed balance with such a meeting (or for a single product, with its falling apart at kT/h). They're forward rates, in the limit of high pressure, with any complex in a steady state. An error of 10 kJ/mol changes one eightfold at 300 °C. The shared entropies' error can be tenfold too, and isn't in the spread."}, "known_errors": ["Against measurements on small molecules, ωB97M-V missed three of our five marks. Its reaction enthalpies are off by 7 kJ/mol on average (8%) in 27 cases with no transition metal, which passed, and by 20 (24%) in 14 with one, which missed. Its 16 rates of abstraction are off threefold on average, which passed. Its 12 other rates are off twentyfold, and their changes between like cases by 106%, which missed. The worst are its only two of transition metals: Ti(NMe2)4 with NH3 is ten million times too slow, for no known reason, and Fe(CO)4 with H2, which changes spin, 20,000 times too fast. Its 20 activation energies are off by 7 kJ/mol (42%), which missed. In that order CCSD(T), which lacks that Ti case, is off by 6%, 16%, elevenfold, eightfold and 21%. Four more cases have no calculated rate. Nearly all the rates are of silanes and germanes, and none is of Mo, W, Ru, Rh or Ir, nor of an exchange between centres, a silylation, an addition to an oxo or a transfer of O.", "In 47 random cases with a rate, most of them small, a separate search from other random starts gave one over ten times higher in 1 (2%), by 300,000 times, and over ten times lower in 2.", "DFT refines only the potential's lowest saddle for a stage, unless that fails. "], "molecules": {"VOCl3": {"spin": "singlet", "reacting_bonds": ["V–Cl 2.12 Å, order 1.12"], "charges_e": ["V +0.45"], "dipole_D": 0.34, "symmetry_number": 3}, "Zn(C2H5)2": {"spin": "singlet", "reacting_bonds": ["Zn–C 1.96 Å, order 0.97"], "charges_e": ["Zn +0.48"], "dipole_D": 0.13, "symmetry_number": 2}, "VO(C2H5)Cl2": {"spin": "singlet", "reacting_bonds": ["V–C 1.98 Å, order 1.10"], "charges_e": ["V +0.46"], "dipole_D": 2.64, "symmetry_number": 1}, "Zn(C2H5)Cl": {"spin": "singlet", "reacting_bonds": ["Zn–Cl 2.11 Å, order 1.02"], "charges_e": ["Zn +0.50"], "dipole_D": 2.61, "symmetry_number": 1}}, "reaction_enthalpy_at_298_K_kJ_mol": {"ωB97M-V": -68.1, "PW6B95-D3(BJ)": -60.8, "PBE0-D3(BJ)": -58.8, "r²SCAN-D4": -49.0, "CCSD(T)": -61.4, "range": "19.1 kJ/mol, 32% of their mean size", "signs": "agree"}, "of_which_zero_point_kJ_mol": 0.3, "reaction_entropy_at_298_K_J_mol_K": 8.8, "ωB97M-V_reaction_free_energy_at_1_bar_kJ_mol": {"100 °C": -71.5, "200 °C": -72.5, "300 °C": -73.5, "400 °C": -74.6}, "paths": [{"whole_spin": "singlet", "tries": 160, "path": "The lowest found. A lower one may exist.", "stages": [{"saddle_between": "the reactants' complex and the products' complex, by descents in DFT", "imaginary_mode_cm-1": "109i", "enthalpy_over_the_free_reactants_at_298_K_kJ_mol": {"ωB97M-V": 14.1, "PW6B95-D3(BJ)": 4.1, "PBE0-D3(BJ)": 9.0, "r²SCAN-D4": 3.0, "range": "11.1 kJ/mol, of values near zero", "signs": "agree"}, "of_which_zero_point_kJ_mol": 2.6, "entropy_at_298_K_J_mol_K": -182.2, "parting": ["V–Cl 2.19 Å, order 1.01", "Zn–C 1.99 Å, order 0.81"], "forming": ["V–C 2.90 Å, order 0.22", "Zn–Cl 2.82 Å, order 0.12"], "other_bonds_between_the_two": ["V–Zn 2.93 Å, order 0.13"], "charge_on_the_first_reactants_atoms_e": -0.04, "structure_Å": "V 0.00 0.00 0.00; Cl -1.51 1.15 -1.10; Cl 0.47 1.50 1.45; Cl -0.19 -1.69 1.32; O 1.28 -0.13 -0.84; Zn -0.19 -0.61 -2.86; C -1.12 -2.00 -1.77; H -1.64 -1.81 -0.83; H -1.97 -2.06 -2.48; C -0.37 -3.34 -1.72; H -1.02 -4.17 -1.38; H 0.48 -3.30 -1.02; H 0.03 -3.63 -2.70; C 0.63 0.47 -4.26; H 1.46 -0.11 -4.71; H -0.10 0.61 -5.07; C 1.15 1.83 -3.76; H 1.91 1.71 -2.97; H 0.34 2.44 -3.34; H 1.62 2.41 -4.57"}], "lowest_complexes_found": [{"what": "the products' complex", "enthalpy_over_the_free_reactants_at_298_K_kJ_mol": {"ωB97M-V": -100.7, "PW6B95-D3(BJ)": -96.1, "PBE0-D3(BJ)": -90.5, "r²SCAN-D4": -82.9, "range": "17.8 kJ/mol, 19% of their mean size", "signs": "agree"}, "entropy_at_298_K_J_mol_K": -162.1, "parting": ["V–Cl 3.84 Å, order 0.03", "Zn–C 4.26 Å, order 0.00"], "forming": ["V–C 1.97 Å, order 1.14", "Zn–Cl 2.14 Å, order 0.94"], "charge_on_the_first_reactants_atoms_e": -0.33}]}], "rates": {"°C": [100, 200, 300, 400], "log10_rate_constant_cm3_per_molecule_and_s": {"ωB97M-V": [-18.0, -17.5, -17.1, -16.8], "PW6B95-D3(BJ)": [-16.6, -16.4, -16.2, -16.1], "PBE0-D3(BJ)": [-17.3, -16.9, -16.6, -16.4], "r²SCAN-D4": [-16.4, -16.3, -16.1, -16.0], "range": [1.6, 1.2, 1.0, 0.8]}, "ωB97M-V_log10_chance_per_collision": [-8.4, -7.9, -7.6, -7.4], "ωB97M-V_limited_at_300_°C_by": "a saddle", "ωB97M-V_tunnelling_factor_at_the_highest_saddle": [1.0, 1.0, 1.0, 1.0]}, "run_times": ["search over shapes, conformers and spins, with the learned potential OrbMol-v2, 4 runs (5 to 15 atoms): 15 to 32 s each on 4 vCPUs (AMD EPYC, Intel Xeon).", "ωB97X-D3(BJ) relaxations and vibrations, and single points in four functionals, in PySCF, 3 runs (5 to 15 atoms): 162 to 353 s each on 8 vCPUs (AMD EPYC).", "ωB97X-D3(BJ) relaxations and vibrations, and single points in four functionals, in PySCF (9 atoms): 205 s on 4 vCPUs (AMD EPYC).", "search for a reaction's path, with the learned potential OrbMol-v2, 2 runs (20 atoms): 692 to 1,026 s each on 16 vCPUs (AMD EPYC).", "ωB97X-D3(BJ) saddle search and vibrations, and single points in four functionals, in PySCF (20 atoms): 5,821 s on 16 vCPUs (AMD EPYC).", "ωB97X-D3(BJ) relaxation of a complex, its vibrations, and single points in four functionals, in PySCF (20 atoms): 2,141 s on 16 vCPUs (AMD EPYC).", "CCSD(T) in a triple-zeta basis, and MP2 in that and a quadruple-zeta one, in PySCF, 2 runs (5 to 9 atoms): 350 to 396 s each on 8 vCPUs (AMD EPYC).", "CCSD(T) in a triple-zeta basis, and MP2 in that and a quadruple-zeta one, in PySCF, 2 runs (11 to 15 atoms): 1,133 to 1,568 s each on 16 vCPUs (AMD EPYC)."]}